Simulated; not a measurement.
{"reaction": "Ti(C2H5)F3 + Zn(C2H5)2 → Ti(C2H5)2F2 + Zn(C2H5)F", "what": "Exchange of ligands in the gas: F on Ti changes places with C2H5 on the Zn of Zn(C2H5)2.", "about": "One reaction of two uncharged molecules in the gas. The first is a precursor for atomic layer or chemical vapour deposition, a fragment of one or the product of its earlier exchanges, and the other a co-reactant, etchant, by-product or radical that it may meet. Such reactions run where doses overlap, and are only analogues of those on a surface. The reaction was listed by rule, so the same pair may react faster in another way, and its molecules may never have been made. Each is taken as a monomer, though some, such as BH3 and many of Al's, dimerise. Formulas show which atoms are joined, and no multiple bonds.", "method": {"program": "PySCF 2.15.1, in Gaussian basis sets with density fitting. Elements beyond Kr have scalar-relativistic core potentials, and lighter ones no relativity.", "search": "The learned potential OrbMol-v2 searched each molecule's shapes, conformers and spins. It sought the path from random guesses with the bonds half made, and by drawing the free molecules together, and followed each saddle down on both sides. Isomers of one complex are taken to interconvert freely.", "structures": "The lowest few forms of each molecule and the lowest path's saddles were relaxed in ωB97X-D3(BJ), in def2-TZVP with def2-SVP on C and H. So were that path's intermediates, and the reactants' complex and the deepest one where the potential binds them by over 34 kJ/mol, in one whole spin. That functional also gave the harmonic vibrations (by finite differences), the dipoles, the Mayer bond orders and the Hirshfeld charges, whose free atoms are spherical, spin-restricted Hartree–Fock ones.", "energies": "Single points on those structures in def2-TZVPD, with no counterpoise correction. ωB97M-V is the main method, and each molecule has the spin that is lowest in it. Open shells are unrestricted, and so is a singlet saddle, pair's complex or molecule with a partly filled d shell, where ωB97X-D3(BJ) finds that lower. Those states were tested for stability only in that functional, from which the others start. The d⁰ molecules of Cr, Ru and Os were tested too, unless a doubt says otherwise, but are taken as open shells only where all four functionals prefer that by 8 kJ/mol or more, since exact exchange favours it. Other singlet molecules are restricted and untested. r²SCAN has no exact exchange, and usually puts barriers too low. Spin–orbit coupling is left out, but for the levels of free O, OH and halogen atoms, which are from separate first-order PBE0 runs in our DFT code.", "CCSD(T)": "On restricted Hartree–Fock orbitals with a frozen core, in def2-TZVPP, plus MP2's change on going to def2-QZVPP. It isn't extrapolated to a complete basis. Transition metals' outer s and p shells, and the d shells of Ga to Br and In to I, are correlated in these valence bases with no counterpoise correction, which overbinds their saddles and complexes (by up to 26 kJ/mol, or 39%, in a few tests in MP2).", "thermal_terms": "Ideal gases at 1 bar, of rigid rotors with unscaled harmonic vibrations, each in one conformer. The entropy of modes under about 100 cm⁻¹ is damped by Grimme's formula. All the methods share these terms.", "rates": "Transition-state theory from the free reactants over each saddle, with Eckart's tunnelling. That is in series with their meeting, as hard spheres 5 Å across, and with the products' parting, by detailed balance with such a meeting (or for a single product, with its falling apart at kT/h). They're forward rates, in the limit of high pressure, with any complex in a steady state. An error of 10 kJ/mol changes one eightfold at 300 °C. The shared entropies' error can be tenfold too, and isn't in the spread."}, "known_errors": ["Against measurements on small molecules, ωB97M-V missed three of our five marks. Its reaction enthalpies are off by 7 kJ/mol on average (8%) in 27 cases with no transition metal, which passed, and by 20 (24%) in 14 with one, which missed. Its 16 rates of abstraction are off threefold on average, which passed. Its 12 other rates are off twentyfold, and their changes between like cases by 106%, which missed. The worst are its only two of transition metals: Ti(NMe2)4 with NH3 is ten million times too slow, for no known reason, and Fe(CO)4 with H2, which changes spin, 20,000 times too fast. Its 20 activation energies are off by 7 kJ/mol (42%), which missed. In that order CCSD(T), which lacks that Ti case, is off by 6%, 16%, elevenfold, eightfold and 21%. Four more cases have no calculated rate. Nearly all the rates are of silanes and germanes, and none is of Mo, W, Ru, Rh or Ir, nor of an exchange between centres, a silylation, an addition to an oxo or a transfer of O.", "In 47 random cases with a rate, most of them small, a separate search from other random starts gave one over ten times higher in 1 (2%), by 300,000 times, and over ten times lower in 2.", "DFT refines only the potential's lowest saddle for a stage, unless that fails. "], "molecules": {"Ti(C2H5)F3": {"spin": "singlet", "reacting_bonds": ["Ti–F 1.76 Å, order 0.95"], "dipole_D": 2.0, "symmetry_number": 1}, "Zn(C2H5)2": {"spin": "singlet", "reacting_bonds": ["Zn–C 1.96 Å, order 0.97"], "charges_e": ["Zn +0.48"], "dipole_D": 0.13, "symmetry_number": 2}, "Ti(C2H5)2F2": {"spin": "singlet", "reacting_bonds": ["Ti–C 2.05 Å, order 1.07"], "dipole_D": 2.16, "symmetry_number": 2}, "Zn(C2H5)F": {"spin": "singlet", "reacting_bonds": ["Zn–F 1.76 Å, order 0.79"], "charges_e": ["Zn +0.56"], "dipole_D": 2.9, "symmetry_number": 1}}, "reaction_enthalpy_at_298_K_kJ_mol": {"ωB97M-V": 89.3, "PW6B95-D3(BJ)": 86.7, "PBE0-D3(BJ)": 90.2, "r²SCAN-D4": 94.3, "CCSD(T)": 93.1, "range": "7.6 kJ/mol, 8% of their mean size", "signs": "agree"}, "of_which_zero_point_kJ_mol": -2.2, "reaction_entropy_at_298_K_J_mol_K": -3.4, "ωB97M-V_reaction_free_energy_at_1_bar_kJ_mol": {"100 °C": 90.5, "200 °C": 90.6, "300 °C": 90.6, "400 °C": 90.6}, "paths": [{"whole_spin": "singlet", "tries": 88, "path": "The lowest found. A lower one may exist.", "stages": [{"no_barrier": "On the potential the free products can fall together into the reactants' complex with no barrier. ωB97X-D3(BJ) single points at 20 places on that approach, from +4 to -108 kJ/mol over those molecules in their lowest spins, show none over 4 kJ/mol, though one between two of them wouldn't show, and that functional and basis tend to bind more than ωB97M-V does."}], "lowest_complexes_found": [{"what": "the reactants' complex", "enthalpy_over_the_free_reactants_at_298_K_kJ_mol": {"ωB97M-V": -18.0, "PW6B95-D3(BJ)": -21.3, "PBE0-D3(BJ)": -13.5, "r²SCAN-D4": -19.2, "range": "7.8 kJ/mol, 43% of their mean size", "signs": "agree"}, "entropy_at_298_K_J_mol_K": -175.7, "parting": ["Ti–F 1.77 Å, order 0.89", "Zn–C 1.97 Å, order 0.92"], "forming": ["Ti–C 3.12 Å, order 0.07", "Zn–F 2.77 Å, order 0.04"], "charge_on_the_first_reactants_atoms_e": -0.05}]}], "rates": {"no_saddle": "The methods enter only by the reaction's free energy, so their agreement says nothing of the rate's error.", "°C": [100, 200, 300, 400], "log10_rate_constant_cm3_per_molecule_and_s": {"ωB97M-V": [-22.2, -19.5, -17.7, -16.5], "PW6B95-D3(BJ)": [-21.9, -19.2, -17.5, -16.3], "PBE0-D3(BJ)": [-22.3, -19.6, -17.8, -16.5], "r²SCAN-D4": [-22.9, -20.1, -18.2, -16.8], "CCSD(T)": [-22.8, -19.9, -18.1, -16.8], "range": [1.0, 0.9, 0.7, 0.5]}, "ωB97M-V_log10_chance_per_collision": [-12.7, -10.0, -8.3, -7.0], "ωB97M-V_limited_at_300_°C_by": "the products' parting, so this is only a ceiling, and the need to line up can make the real rate far lower"}, "run_times": ["search over shapes, conformers and spins, with the learned potential OrbMol-v2, 4 runs (9 to 17 atoms): 17 to 43 s each on 4 vCPUs (AMD EPYC, Intel Xeon).", "ωB97X-D3(BJ) relaxations and vibrations, and single points in four functionals, in PySCF, 3 runs (11 to 17 atoms): 303 to 781 s each on 8 vCPUs (AMD EPYC, Intel Xeon).", "ωB97X-D3(BJ) relaxations and vibrations, and single points in four functionals, in PySCF (9 atoms): 162 s on 4 vCPUs (AMD EPYC).", "search for a reaction's path, with the learned potential OrbMol-v2 (26 atoms): 1,110 s on 16 vCPUs (AMD EPYC).", "ωB97X-D3(BJ) single points along a path, in PySCF (26 atoms): 859 s on 16 vCPUs (AMD EPYC).", "ωB97X-D3(BJ) relaxation of a complex, its vibrations, and single points in four functionals, in PySCF (26 atoms): 3,723 s on 16 vCPUs (AMD EPYC).", "CCSD(T) in a triple-zeta basis, and MP2 in that and a quadruple-zeta one, in PySCF, 2 runs (11 to 15 atoms): 1,006 to 1,568 s each on 16 vCPUs (AMD EPYC).", "CCSD(T) in a triple-zeta basis, and MP2 in that and a quadruple-zeta one, in PySCF (17 atoms): 5,773 s on 32 vCPUs (Intel Xeon).", "CCSD(T) in a triple-zeta basis, and MP2 in that and a quadruple-zeta one, in PySCF (9 atoms): 430 s on 8 vCPUs (AMD EPYC)."]}